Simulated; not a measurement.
{"formula": "Ga2O(PO4)", "space_group": "P-1", "property": "effective masses", "method": {"name": "r²SCAN without spin–orbit coupling or phonons, as the bare bands' conductivity masses, averaged over each edge's carriers at 300 K", "program": "The DFT code and BoltzTraP2 26.3.1", "known_error": "We have no test on bands as narrow as its holes', whose masses depend strongly on the functional, and whose real carriers often hop as small polarons, while in our tests the electrons' masses of 12 semiconductors were 8% off HSE06's."}, "notes": ["A carrier's mass is the harmonic mean over directions.", "The distance to the next band is the least at one k-point, among the states within 0.1 eV of the edge.", "Coordinates of k are in the reciprocal axes of the conventional cell.", "The remaining notes are on the crystal's structure and ground state.", "The gap in r²SCAN is typically 20 to 30% too narrow, by our tests."], "caution": "Some of these results are doubtful; see the notes after them.", "structure": {"cell": {"a": 4.699, "b": 6.376, "c": 6.627, "alpha": 110.16, "beta": 105.3, "gamma": 101.5}, "sites": [["Ga", "2i", 0.0584, 0.3175, 0.4823], ["Ga", "2i", 0.3523, 0.8696, 0.2526], ["P", "2i", 0.3384, 0.317, 0.1115], ["O", "2i", 0.0765, 0.3031, 0.9129], ["O", "2i", 0.217, 0.1749, 0.2402], ["O", "2i", 0.2519, 0.9234, 0.5308], ["O", "2i", 0.4173, 0.7772, 0.9646], ["O", "2i", 0.4968, 0.582, 0.2894]], "relaxed_in": "r²SCAN", "starting_structure": "a guess, made by putting other elements into another crystal's structure, and relaxing or resizing it with learned potentials"}, "values": {"electron_mass_mₑ": 1.1, "electron_masses_by_direction_mₑ": {"at 10° from b": 0.7, "at 7° from a": 0.92, "at 9° from the normal to the ab plane": 3.8}, "electron_density_of_states_mass_mₑ": 2.2, "effective_density_of_conduction_states_at_300_K_per_cm3": 8.1e+19, "conduction_bottom_at": "near k = (0.06, −0.44, 0.15)", "distance_to_the_next_conduction_band_eV": 1.07, "hole_mass_mₑ": 4.8, "hole_masses_by_direction_mₑ": {"at 22° from [110]": 2.7, "at 8° from [1−10]": 6.1, "at 13° from the normal to the ab plane": 11}, "hole_density_of_states_mass_mₑ": 8.7, "effective_density_of_valence_states_at_300_K_per_cm3": 6.4e+20, "valence_top_at": "near k = (−0.3, 0.22, 0.52)", "distance_to_the_next_valence_band_eV": 0.72}, "ground_state": {"method": "r²SCAN", "program": "dft", "energy_above_hull_meV_per_atom": 62, "magnetic_order": "none"}, "notes_on_the_results": {"notes": ["HSE06 puts the valence top at zone-boundary point k = (−0.5, 0.5, 0.5), so the holes' masses may differ from these."]}, "run_times": {"this_property": ["r²SCAN single point with band energies, 5 runs (16 atoms, 60 k-points): from 10 s (bands at 285 k-points) to 20 s (bands at 320 k-points) on 16 vCPUs (AMD EPYC), summing to 67 s.", "r²SCAN single point with band energies (16 atoms, 60 k-points, bands at 2 k-points): 16 s on 4 vCPUs (AMD EPYC).", "BoltzTraP2, band interpolation and Boltzmann transport (16 atoms, 2 bands, 688 irreducible k-points): 12 s on 4 vCPUs (AMD EPYC).", "Together these used 20 vCPU-minutes."]}}